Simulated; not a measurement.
{"series": "Paramagnetic vanadium on a site of a group-IV crystal, at the charge 0, with S = 1/2", "what_changes": "the host or the site, and with them perhaps the atom that holds the spin", "about": "These values are gathered from the members' own records, and the series may have further members that aren't given here. A pair of members is compared in the methods that have both. The methods disagree on it if two put it in opposite orders, each by more than any stated margin, and it's otherwise too close to tell if one is within that margin. Signs are counted likewise. A percentage is null where the mean size is within the margin. Agreement between methods doesn't show that they're right.", "quantities": [{"quantity": "the net spin in the space that is nearer to the guest than to any other atom, in electrons", "methods_and_checks": ["These are calculated by DFT in VASP, in HSE06, a dielectric-dependent PBE0, r²SCAN and PBEsol, all at HSE06's static structure, with no spin–orbit coupling. Even in the hybrids, a small isotropic part can be off by tens of per cent or more for that reason, as each record's tests on radicals show. Each cell has one k-point. For the same spin density a coupling goes as 1/S. Against measured couplings, HSE06's median error in size was 7% for nuclei other than transition-metal guests' own, which passed our check, and 39% for those, which missed it: d³ and d⁵ ions were too small, and the d⁷ and d⁸ ions of Co, Ni and Cu too large."], "members": [{"member": "V_C(0) in diamond", "HSE06": 0.914, "DD-PBE0": 0.892, "r²SCAN": 0.871, "PBEsol": 0.84}, {"member": "V_Si(0) in 3C-SiC", "note": "its own record has a further note", "HSE06": 1.014, "DD-PBE0": 0.978, "r²SCAN": 0.969, "PBEsol": 0.674}, {"member": "V_Si(0) in 4H-SiC", "note": "on the quasi-cubic site of Si", "HSE06": 1.018, "DD-PBE0": 0.981, "r²SCAN": 0.975, "PBEsol": 0.918}, {"member": "V_Si(0) in silicon", "note": "another state is close; its one k-point may be rough", "HSE06": 1.682, "DD-PBE0": 1.296, "r²SCAN": 1.338, "PBEsol": 1.485}], "agreement": {"margin": 0.02, "all methods": {"on_each_member's_sign": {"agree": 4, "disagree": 0}, "on_each_pair's_order": {"agree": 4, "disagree": 1, "too_close_to_tell": 1}}, "DD-PBE0 against HSE06": {"on_each_member's_sign": {"agree": 4, "disagree": 0}, "on_each_pair's_order": {"agree": 5, "disagree": 0, "too_close_to_tell": 1}, "mean_difference": -0.12, "mean_absolute_difference_as_percent_of_the_mean_size": 10.4, "mean_absolute_difference_in_changes_between_members_as_percent_of_their_mean_size": 47.4}, "r²SCAN against HSE06": {"on_each_member's_sign": {"agree": 4, "disagree": 0}, "on_each_pair's_order": {"agree": 5, "disagree": 0, "too_close_to_tell": 1}, "mean_difference": -0.119, "mean_absolute_difference_as_percent_of_the_mean_size": 10.3, "mean_absolute_difference_in_changes_between_members_as_percent_of_their_mean_size": 39.2}, "PBEsol against HSE06": {"on_each_member's_sign": {"agree": 4, "disagree": 0}, "on_each_pair's_order": {"agree": 4, "disagree": 1, "too_close_to_tell": 1}, "mean_difference": -0.178, "mean_absolute_difference_as_percent_of_the_mean_size": 15.4, "mean_absolute_difference_in_changes_between_members_as_percent_of_their_mean_size": 38.8}}}, {"quantity": "the isotropic hyperfine coupling of ⁵¹V, in MHz", "methods_and_checks": ["These are calculated by DFT in VASP, in HSE06, a dielectric-dependent PBE0, r²SCAN and PBEsol, all at HSE06's static structure, with no spin–orbit coupling. Even in the hybrids, a small isotropic part can be off by tens of per cent or more for that reason, as each record's tests on radicals show. Each cell has one k-point. For the same spin density a coupling goes as 1/S. Against measured couplings, HSE06's median error in size was 7% for nuclei other than transition-metal guests' own, which passed our check, and 39% for those, which missed it: d³ and d⁵ ions were too small, and the d⁷ and d⁸ ions of Co, Ni and Cu too large."], "members": [{"member": "V_Si(0) in 3C-SiC", "note": "its own record has a further note", "HSE06": -61.2, "DD-PBE0": -60.0}, {"member": "V_Si(0) in 4H-SiC", "note": "on the quasi-cubic site of Si", "HSE06": -63.0, "DD-PBE0": -61.4}, {"member": "V_Si(0) in silicon", "note": "another state is close; its one k-point may be rough", "HSE06": -33.5, "DD-PBE0": -28.3}]}]}